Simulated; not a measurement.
{"formula": "FrHfCl14", "space_group": "P1", "property": "orbital make-up of the electronic states", "method": {"name": "r²SCAN+rVV10, with Löwdin's projections of the states", "program": "our DFT code", "known_error": "In our tests on 61 crystals, our DFT code and VASP agreed within 0.05 eV on a centre and 1 point on a share nine times in ten, but another choice of orbitals often changes a share by 10 to 60% of itself, and typically moves a centre by 0.1 eV, or by 0.3 for an early metal's d and 0.7 for a metal's p."}, "notes": ["Our DFT code projects the states on free atoms' orbitals, made orthogonal by Löwdin's method, and our own script averages over energy, so counts and shares are approximate.", "A shell's centre is the mean energy of the middle 80% of its filled states, over all its element's atoms, and its marks are the means around their 10% and 90% points. Its count includes its share of the bonds, so a formally empty shell has one too.", "Energies are from the Fermi level, and states are counted down to −17 eV. A shell may have gaps between its marks, so its centre is a mean and needn't be a level. Weight in a distant band can pull a mark far out, and the centre too.", "Densities of states are of both spins, and are converged to about 5%, except beside narrow peaks and in dips. Those at the Fermi level are averaged over about 0.1 eV, so beside a steep edge they take in its tail.", "The empty d shell of Fr isn't projected on, though those of Ca, Sr and Ba are. So the other atoms' figures take in part of that weight, and can read up to about a fifth higher than they would beside one of those three.", "The rest of the states lies in shells that aren't named, such as most elements' outer s, or in no orbital, as between the atoms. Most metals' empty p shells aren't projected on, so their neighbours' counts and shares take in part of that weight.", "These states are calculated without spin–orbit coupling, which would split Hf 5d.", "The remaining notes are on the crystal's structure and ground state.", "Nearly all the compounds of Fr from which the hull is built are copies of like elements' compounds, so a missing competing phase is likelier than usual.", "Without a U, r²SCAN+rVV10 can turn an insulating oxide or halide with moments into a metal.", "r²SCAN+rVV10 can give a metal moments that are too large, or that the real one lacks, and can choose the wrong order."], "caution": "The crystal's structure or ground state is in some doubt; see the notes after the results.", "values": {"filled_shells": {"Hf 5d": {"electrons_per_atom": 2.4, "centre_eV": null, "lower_mark_eV": null, "upper_mark_eV": -1.8}, "Cl 3p": {"electrons_per_atom": 5.1, "centre_eV": -1.96, "lower_mark_eV": -4.7, "upper_mark_eV": -0.3}}, "states_at_the_fermi_level_per_eV_per_atom": 0.49, "mean_states_per_eV_per_atom_in_ranges_from_the_fermi_level": {"−1.5 to 0 eV": 1.37, "−0.3 to 0 eV": 1.26, "0 to 0.3 eV": 0.21, "0 to 1.5 eV": 0.041}, "shares_at_the_fermi_level_percent": {"Cl 3p": 99, "the rest": 1}, "states_at_the_fermi_level_per_eV_per_atom_of_its_element": {"Hf 5d": 0.016, "Cl 3p": 0.55}}, "structure": {"cell": {"a": 9.145, "b": 8.503, "c": 8.325, "alpha": 96.69, "beta": 116.22, "gamma": 115.98}, "sites": [["Fr", "1a", 0, 0, 0], ["Hf", "1a", 0.3733, 0.7709, 1.0082], ["Cl", "1a", 0.0921, 0.5026, 0.3103], ["Cl", "1a", 0.2535, 0.4447, 0.9785], ["Cl", "1a", 0.2359, 1.197, 0.7015], ["Cl", "1a", 0.2625, 0.8053, 0.2294], ["Cl", "1a", 0.5393, 0.3564, 0.3654], ["Cl", "1a", 0.4966, 0.759, 0.808], ["Cl", "1a", 0.5013, 0.1106, 0.066], ["Cl", "1a", 0.5323, 0.52, 0.5547], ["Cl", "1a", 0.7536, 0.2653, 0.8271], ["Cl", "1a", 0.6909, 0.8711, 0.3033], ["Cl", "1a", 0.7323, 1.1072, 0.6069], ["Cl", "1a", 0.9516, 0.2683, 0.3531], ["Cl", "1a", 1.0648, 0.6893, 0.7402], ["Cl", "1a", 1.2382, 1.0249, 0.516]], "relaxed_in": "r²SCAN+rVV10", "starting_structure": "a guess, made by putting other elements into another crystal's structure, with its cell estimated from like compounds, by learned potentials and a fit to DFT's volumes"}, "ground_state": {"method": "r²SCAN+rVV10", "program": "our DFT code", "energy_above_hull_meV_per_atom": 81, "magnetic_order": "ferromagnetic"}, "notes_on_the_results": {"notes": ["Part of Hf 5d lies far down, among the s bands, which pull its lower mark down to −13.8 eV, and can pull its centre too, which comes out at −3.62 eV, so neither is given as a value.", "Within 1.5 eV of the Fermi level the density of states, per eV and atom and averaged over about 0.1 eV, is highest (2.05) at −0.80 eV. It stays above half of that from −1.23 to −0.08 eV. Within 1.5 eV of the Fermi level it is lowest (0.000) at the upper end of that range.", "The remaining notes are on the crystal's structure and ground state.", "The crystal's relaxation moved far from the starting structure.", "The crystal's strongest bonds, judged by their lengths, formed layers before its relaxation, and now form a three-dimensional network.", "The ground state's Fermi level lies about 0.2 eV below a gap of about 2.7 eV, with 1 hole between them for every 16 atoms."]}, "run_times": {"this_property": ["Our DFT code, r²SCAN+rVV10 single point with density of states (16 atoms, 5×5×5 k-mesh, 810-point k-mesh for the density of states, spin-polarised): 22 min on 16 vCPUs (Intel Xeon)."]}}